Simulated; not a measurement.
{"material": "P2/c ScTaO₄(010) on R-3m BaNiF₆(10-10)", "family": "junctions of semiconductors and insulators", "design": {"substrate": "BaNiF6", "film": "ScTaO4", "fit": 1}, "method": "One abrupt interface between two stoichiometric slabs in vacuum, at 0 K, with the film strained to the substrate. Indices are on the axes of each space group's standard setting. Each crystal was relaxed beforehand in r²SCAN+rVV10 in VASP. The learned potential PET-MAD ranked its faces and endings, and with D3 chose the arrangement, and but for magnetic metals and some other magnets set the film's thinning and inner displacements and each slab's far face, which DFT holds as they are. r²SCAN+rVV10 in our DFT code (PAW, 480 eV, dipole correction) relaxed up to 6 Å on each side of the interface, and the same atoms of each slab alone, for up to three pairs of endings. The values are those of the pair with the highest work of separation less the cost of its two cuts, which is the potential's less what the bare slabs gain in DFT. Band edges are those of the unstrained bulk crystals in HSE06, plus any spin–orbit shift from r²SCAN in VASP, lined up by the atoms' potentials in each slab's middle, and followed to the interface along any field there.", "check_against_measurements": {"summary": "The valence offsets were compared with published measurements on 103 pairs, whatever face was measured, and the conduction offsets on 40, many of them derived from measured gaps. They were 0.91 and 0.93 eV off (root mean square). Half of the valence offsets were within 0.38 eV, but 19 missed by over 1 eV, and the worst by 3.9 eV. Sorted afterwards, those with a face that is said to be made neutral by a partly filled plane, or with a warning of a field, did no better than predicting no change, and those with a gap of over 6 eV were about 1.2 eV off. The work and the dipole are unchecked. About a fifth of the library was added after this comparison: most of its magnets, ordered alloys and semimetals, every crystal of over 24 atoms, and those with Pr, Nd or a noble gas.", "properties": {"valence offset": {"bar": "missed, with a mean error in a change of 0.92 eV, against a bar of 0.35 and 1.76 for predicting no change", "least_change_taken_as_resolved": "0.95 eV"}, "conduction offset": {"bar": "missed, with a mean error in a change of 0.70 eV, against a bar of 0.35 and 1.42 for predicting no change", "least_change_taken_as_resolved": "0.95 eV"}}}, "warnings": ["Nothing tests how far the two crystals would react in time, or whether this interface could be grown. Other faces, endings or oxygen contents can give very different values."], "caution": "Some of these results are doubtful; see the notes after them.", "substrate": {"formula": "BaNiF6", "space_group": "R-3m", "lattice_lengths_A": [7.248, 7.248, 6.913], "face": "(10-10)", "cells_in_the_ending": 1, "outer_planes_before_relaxing": "F, F₂ at 0.7 Å, BaNi at 1.4 Å, F₃ at 2.1 Å (the cut goes through a plane of F₃, and leaves it partly filled, with F)", "on_the_relaxed_bare_face": "each element's outermost atom lies at a depth of 0.0 Å for F, 1.4 Å for Ni and 1.5 Å for Ba", "hse06_gap_eV": 3.98, "r2scan_rvv10_gap_without_spin_orbit_coupling_eV": 2.13, "spin_orbit_coupling_included": true, "bare_ionisation_energy_eV": 10.65, "bare_electron_affinity_eV": 6.66}, "film": {"formula": "ScTaO4", "space_group": "P2/c", "lattice_lengths_A": [4.803, 5.675, 5.108], "face": "(010)", "cells_in_the_ending": 1, "outer_planes_before_relaxing": "O₂, Sc at 0.4 Å, Ta at 1.2 Å, O₂ at 1.6 Å", "on_the_relaxed_bare_face": "each element's outermost atom lies at a depth of 0.0 Å for O, 0.7 Å for Sc and 1.1 Å for Ta", "note": "The lattice lengths are the unstrained crystal's, and the bare levels the strained film's.", "hse06_gap_eV": 5.79, "r2scan_rvv10_gap_without_spin_orbit_coupling_eV": 4.66, "spin_orbit_coupling_included": true, "bare_ionisation_energy_eV": 8.51, "bare_electron_affinity_eV": 2.71}, "fit": "2 cells of ScTaO₄(010) on 1 of BaNiF₆(10-10), with [101] along [0001], in 50.1 Å² and 168 atoms; the film is strained by +4.4% and −2.2% in the plane and −1.8% along its normal", "values": {"valence_offset_eV": 2.44, "conduction_offset_eV": 4.25, "work_of_separation_J_per_m2": 0.6, "shortest_distance_across_A": 2.23, "interface_dipole_eV": 0.3, "alignment": "staggered (type II), with the lower conduction edge in BaNiF₆ and the higher valence edge in ScTaO₄"}, "standard_errors": {}, "definitions": {"valence_offset_eV": "The film's valence edge less the substrate's.", "conduction_offset_eV": "The film's conduction edge less the substrate's.", "work_of_separation_J_per_m2": "The energy to part the interface into two relaxed slabs, with the film still strained.", "shortest_distance_across_A": "The shortest distance between an atom of the substrate and one of the film.", "interface_dipole_eV": "How far joining raises the film's levels against the substrate's, from where a common vacuum level puts them."}, "search": ["the learned potential PET-MAD, with D3's dispersion, relaxed 32 placings, and has a work of separation of 0.85 J/m² for this one", "BaNiF₆ ends, before relaxing and in one cell of its face, in F, F₂ at 0.7 Å, BaNi at 1.4 Å, F₃ at 2.1 Å (the cut goes through a plane of F₃, and leaves it partly filled, with F)", "ScTaO₄ ends, before relaxing and in one cell of its face, in O₂, Sc at 0.4 Å, Ta at 1.2 Å, O₂ at 1.6 Å"], "other_endings": [], "bonding": "shortest distance across 2.23 Å (Sc–F, the film's atom first); contacts within 1.17 times their covalent radii and 0.7 Å of both atoms' shortest: Sc–F 4.0 per nm² at 2.23–2.26 Å, O–Ba 4.0 per nm² at 2.88–2.96 Å", "structure": {"cell_A": [[6.913, 0.0, 0.0], [0.0, 7.248, 0.0], [0.0, 0.0, 56.0]], "symbols": "F F F Ba Ni F F F F F F Ba Ni F F F F F F Ba Ni F F F F F F Ba Ni F F F F F F Ba Ni F F F F F F Ba Ni F F F F F F Ba Ni F F F F F F Ba Ni F F F F F F Ba Ni F F F O O Sc Ta O O O O Ta Sc O O O O Sc Ta O O O O Ta Sc O O O O Sc Ta O O O O Ta Sc O O O O Sc Ta O O O O Ta Sc O O O O Sc Ta O O O O Ta Sc O O O O Sc Ta O O O O Ta Sc O O O O Sc Ta O O O O Ta Sc O O O O Sc Ta O O O O Ta Sc O O", "substrate_atoms": 72, "positions_from_the_learned_potential_A": [[4.55, 0.0, 7.09], [6.7, 1.22, 7.78], [6.72, 6.04, 7.78], [2.16, 0.0, 8.66], [5.65, 0.0, 8.48], [0.1, 3.63, 9.23], [4.6, 5.97, 9.19], [4.59, 1.27, 9.2], [2.23, 4.85, 9.85], [2.23, 2.41, 9.84], [6.69, 0.0, 9.95], [4.68, 3.63, 10.66], [1.19, 3.62, 10.61], [2.38, 7.25, 11.36], [0.16, 2.38, 11.36], [0.16, 4.86, 11.37], [4.5, 1.24, 12.05], [4.51, 6.01, 12.05], [2.29, 3.62, 12.03], [6.9, 0.0, 12.77], [3.45, 0.0, 12.78], [4.7, 3.62, 13.44], [2.4, 6.01, 13.5], [2.4, 1.24, 13.5], [6.82, 4.86, 14.16], [6.82, 2.39, 14.16], [4.52, 7.25, 14.21], [2.3, 3.62, 14.87], [5.76, 3.62, 14.87], [0.09, 7.25, 15.54], [4.7, 2.39, 15.59], [4.7, 4.86, 15.59], [2.21, 1.24, 16.25], [2.21, 6.01, 16.25], [6.82, 3.62, 16.3], [4.61, 7.25, 16.97], [1.15, 7.25, 16.97], [2.4, 3.62, 17.63], [0.09, 6.01, 17.68], [0.09, 1.24, 17.68], [4.52, 4.86, 18.34], [4.52, 2.39, 18.34], [2.21, 7.25, 18.4], [6.91, 3.62, 19.06], [3.46, 3.62, 19.06], [4.7, 7.25, 19.72], [2.4, 2.39, 19.77], [2.4, 4.86, 19.77], [6.82, 1.24, 20.44], [6.82, 6.01, 20.44], [4.52, 3.62, 20.49], [2.31, 7.25, 21.09], [5.76, 7.24, 21.15], [0.0, 3.82, 21.99], [4.69, 5.98, 21.83], [4.71, 1.21, 21.93], [2.12, 4.99, 22.84], [2.1, 2.52, 22.46], [6.85, 7.19, 22.58], [4.51, 3.6, 23.19], [1.09, 3.64, 23.4], [2.62, 0.47, 24.01], [0.03, 2.33, 23.98], [0.04, 4.75, 24.34], [4.66, 1.46, 25.12], [4.7, 6.3, 24.35], [2.19, 3.39, 24.77], [0.21, 0.0, 25.21], [3.64, 0.02, 25.38], [2.61, 5.87, 25.59], [2.42, 0.89, 26.5], [4.86, 6.83, 26.74], [5.21, 7.22, 48.91], [2.14, 0.25, 48.9], [3.67, 3.73, 48.19], [3.68, 0.11, 47.86], [6.88, 1.86, 47.28], [3.94, 1.98, 47.28], [2.23, 0.18, 46.18], [5.14, 0.04, 46.18], [5.41, 1.92, 45.68], [1.96, 1.92, 45.03], [3.96, 2.3, 44.55], [6.88, 1.54, 44.55], [5.14, 6.96, 43.35], [2.23, 0.51, 43.35], [3.69, 3.74, 42.92], [3.69, 0.11, 42.21], [6.82, 1.83, 41.75], [4.02, 2.01, 41.75], [2.29, 0.2, 40.6], [5.09, 0.02, 40.6], [5.42, 1.92, 40.15], [1.96, 1.92, 39.44], [3.96, 2.32, 39.0], [6.87, 1.53, 39.0], [5.14, 6.96, 37.78], [2.23, 0.51, 37.78], [3.69, 3.74, 37.34], [3.69, 0.11, 36.63], [6.82, 1.83, 36.18], [4.02, 2.01, 36.18], [2.29, 0.2, 35.03], [5.09, 0.02, 35.03], [5.42, 1.92, 34.57], [1.96, 1.92, 33.86], [3.96, 2.32, 33.42], [6.87, 1.53, 33.43], [5.13, 6.97, 32.24], [2.22, 0.5, 32.22], [3.7, 3.74, 31.71], [3.68, 0.12, 31.07], [6.83, 1.84, 30.66], [4.0, 2.01, 30.63], [2.28, 0.19, 29.42], [5.17, 0.03, 29.51], [5.52, 1.94, 28.96], [2.1, 1.9, 28.35], [4.04, 2.26, 27.93], [0.08, 1.74, 27.84], [1.76, 3.6, 48.91], [5.6, 3.87, 48.9], [0.22, 0.11, 48.19], [0.22, 3.74, 47.86], [3.42, 5.49, 47.28], [0.48, 5.61, 47.28], [5.68, 3.81, 46.18], [1.68, 3.66, 46.18], [1.96, 5.54, 45.68], [5.42, 5.54, 45.03], [0.5, 5.92, 44.55], [3.42, 5.17, 44.55], [1.69, 3.34, 43.35], [5.69, 4.13, 43.35], [0.23, 0.11, 42.92], [0.23, 3.74, 42.21], [3.36, 5.46, 41.75], [0.56, 5.64, 41.75], [5.75, 3.83, 40.6], [1.63, 3.64, 40.6], [1.96, 5.55, 40.15], [5.42, 5.55, 39.44], [0.51, 5.94, 39.0], [3.42, 5.15, 39.0], [1.69, 3.34, 37.78], [5.69, 4.13, 37.78], [0.23, 0.11, 37.34], [0.23, 3.74, 36.63], [3.36, 5.46, 36.18], [0.56, 5.64, 36.18], [5.75, 3.83, 35.03], [1.63, 3.64, 35.03], [1.96, 5.55, 34.57], [5.42, 5.55, 33.86], [0.51, 5.94, 33.42], [3.42, 5.15, 33.43], [1.7, 3.35, 32.24], [5.69, 4.13, 32.23], [0.22, 0.11, 31.73], [0.24, 3.73, 31.08], [3.37, 5.48, 30.64], [0.57, 5.63, 30.64], [5.75, 3.84, 29.49], [1.64, 3.61, 29.48], [1.89, 5.52, 28.95], [5.32, 5.58, 28.44], [0.4, 5.71, 27.83], [3.4, 5.14, 28.0]], "relaxed_positions_A": [[4.55, 0.0, 7.09], [6.7, 1.22, 7.78], [6.72, 6.04, 7.78], [2.16, 0.0, 8.66], [5.65, 0.0, 8.48], [0.1, 3.63, 9.23], [4.6, 5.97, 9.19], [4.59, 1.27, 9.2], [2.23, 4.85, 9.85], [2.23, 2.41, 9.84], [6.69, 0.0, 9.95], [4.68, 3.63, 10.66], [1.19, 3.62, 10.61], [2.38, 7.25, 11.36], [0.16, 2.38, 11.36], [0.16, 4.86, 11.37], [4.5, 1.24, 12.05], [4.51, 6.01, 12.05], [2.29, 3.62, 12.03], [6.9, 0.0, 12.77], [3.45, 0.0, 12.78], [4.7, 3.62, 13.44], [2.4, 6.01, 13.5], [2.4, 1.24, 13.5], [6.82, 4.86, 14.16], [6.82, 2.39, 14.16], [4.52, 7.25, 14.21], [2.3, 3.62, 14.87], [5.76, 3.62, 14.87], [0.09, 7.25, 15.54], [4.7, 2.39, 15.59], [4.7, 4.86, 15.59], [2.21, 1.24, 16.25], [2.21, 6.01, 16.25], [6.82, 3.62, 16.3], [4.61, 7.25, 16.97], [1.15, 7.25, 16.97], [2.4, 3.62, 17.63], [0.09, 6.01, 17.68], [0.09, 1.24, 17.68], [4.52, 4.86, 18.34], [4.52, 2.39, 18.34], [2.21, 7.25, 18.4], [6.91, 3.62, 19.06], [3.46, 3.62, 19.06], [4.7, 7.25, 19.72], [2.4, 2.39, 19.77], [2.4, 4.86, 19.77], [6.82, 1.24, 20.44], [6.82, 6.01, 20.44], [4.52, 3.62, 20.49], [2.31, 7.25, 21.17], [5.76, 7.23, 21.15], [-0.0, 3.81, 21.94], [4.7, 5.98, 21.8], [4.71, 1.21, 21.9], [2.13, 4.97, 22.77], [2.12, 2.52, 22.41], [6.83, 7.19, 22.57], [4.52, 3.61, 23.3], [1.09, 3.63, 23.34], [2.62, 0.46, 23.97], [0.05, 2.32, 23.92], [0.04, 4.74, 24.26], [4.68, 1.45, 25.04], [4.71, 6.3, 24.34], [2.17, 3.39, 24.71], [0.2, 0.01, 25.35], [3.64, 0.02, 25.35], [2.61, 5.87, 25.55], [2.45, 0.92, 26.42], [4.81, 6.87, 26.7], [5.21, 7.22, 48.87], [2.14, 0.25, 48.87], [3.67, 3.73, 48.15], [3.67, 0.11, 47.82], [6.87, 1.86, 47.25], [3.93, 1.98, 47.24], [2.22, 0.18, 46.14], [5.14, 0.03, 46.15], [5.41, 1.92, 45.64], [1.96, 1.92, 44.99], [3.95, 2.3, 44.51], [6.87, 1.54, 44.51], [5.14, 6.96, 43.32], [2.23, 0.5, 43.32], [3.68, 3.73, 42.88], [3.68, 0.11, 42.17], [6.81, 1.83, 41.72], [4.01, 2.01, 41.72], [2.29, 0.2, 40.57], [5.09, 0.02, 40.57], [5.41, 1.92, 40.11], [1.96, 1.92, 39.4], [3.96, 2.31, 38.96], [6.87, 1.52, 38.97], [5.14, 6.96, 37.74], [2.23, 0.5, 37.74], [3.68, 3.73, 37.31], [3.68, 0.11, 36.59], [6.81, 1.83, 36.14], [4.01, 2.01, 36.14], [2.29, 0.2, 34.99], [5.09, 0.02, 34.99], [5.41, 1.92, 34.54], [1.96, 1.92, 33.82], [3.96, 2.31, 33.39], [6.87, 1.52, 33.39], [5.13, 6.98, 32.18], [2.22, 0.5, 32.16], [3.69, 3.73, 31.7], [3.68, 0.12, 31.02], [6.83, 1.84, 30.61], [3.98, 2.01, 30.54], [2.28, 0.18, 29.36], [5.16, 0.04, 29.45], [5.54, 1.92, 28.9], [2.14, 1.93, 28.38], [4.07, 2.25, 27.85], [0.12, 1.71, 27.77], [1.75, 3.6, 48.87], [5.59, 3.87, 48.87], [0.21, 0.1, 48.15], [0.22, 3.73, 47.82], [3.42, 5.48, 47.25], [0.48, 5.6, 47.24], [5.68, 3.81, 46.14], [1.68, 3.66, 46.15], [1.95, 5.54, 45.64], [5.41, 5.54, 44.99], [0.5, 5.92, 44.51], [3.42, 5.16, 44.51], [1.68, 3.33, 43.32], [5.69, 4.13, 43.32], [0.23, 0.11, 42.88], [0.23, 3.73, 42.17], [3.36, 5.45, 41.72], [0.56, 5.63, 41.72], [5.74, 3.82, 40.57], [1.63, 3.64, 40.57], [1.96, 5.54, 40.11], [5.41, 5.54, 39.4], [0.5, 5.94, 38.96], [3.41, 5.15, 38.97], [1.68, 3.33, 37.74], [5.69, 4.13, 37.74], [0.23, 0.11, 37.31], [0.23, 3.73, 36.59], [3.36, 5.45, 36.14], [0.56, 5.63, 36.14], [5.74, 3.82, 34.99], [1.63, 3.64, 34.99], [1.96, 5.54, 34.54], [5.41, 5.54, 33.82], [0.5, 5.94, 33.39], [3.41, 5.15, 33.39], [1.7, 3.35, 32.19], [5.68, 4.13, 32.18], [0.22, 0.11, 31.74], [0.24, 3.73, 31.06], [3.4, 5.47, 30.56], [0.56, 5.63, 30.59], [5.76, 3.82, 29.43], [1.63, 3.62, 29.43], [1.87, 5.52, 28.91], [5.28, 5.54, 28.47], [0.37, 5.73, 27.78], [3.38, 5.14, 27.92]], "largest_force_eV_per_A": 0.063}, "notes_on_the_results": {"warnings": ["BaNiF₆'s bare levels, and so the dipole, are those of its partly filled plane, and may be far from a real surface's. So may the line-up, where the crystals hardly bond."]}, "run_times": ["structure search with the learned potential PET-MAD and D3 (168 atoms): 298 s on 16 vCPUs (Intel Xeon).", "r²SCAN+rVV10 potentials and edges of a bulk crystal in our DFT code, 2 runs (8 to 12 atoms): 5 to 6 s each on 16 vCPUs (AMD EPYC).", "HSE06 band edges of a bulk crystal in our DFT code, 2 runs (8 to 12 atoms): 9 to 11 s each on 16 vCPUs (AMD EPYC).", "r²SCAN+rVV10 relaxation of a slab in our DFT code, 3 runs (72 to 168 atoms): 40 to 564 s each on 16 vCPUs (Intel Xeon).", "r²SCAN+rVV10 single point of a slab in our DFT code, 3 runs (72 to 168 atoms): 67 to 506 s each on 16 vCPUs (Intel Xeon)."]}